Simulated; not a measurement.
{"formula": "MgZrIr", "space_group": "Pnma", "property": "Bader charges", "method": {"name": "r²SCAN, with Bader's analysis of the density", "program": "our DFT code", "known_error": "In our tests on over 100 crystals, our DFT code's and VASP's mean charges of an element differed by 0.01 e in the median, and by about 0.3 e at most, in perchlorates, where our DFT code's match a calculation with all the electrons."}, "notes": ["A Bader charge is not an oxidation state: in a salt it's usually smaller, and in an alloy it also counts how the atoms share the space.", "Our own script averages the atoms' charges, and gives any maximum of the density on a bond between two like atoms of a non-metal or metalloid to those atoms.", "Electrons between the atoms, as in an electride, count as an atom's unless the density has a maximum there.", "The values leave out spin–orbit coupling."], "structure": {"cell": {"a": 5.61, "b": 4.713, "c": 8.23}, "sites": [["Mg", "4c", 0.0107, 0.25, 0.2263], ["Zr", "4c", 0.1812, 0.25, 0.5893], ["Ir", "4c", 0.2031, 0.25, 0.9306]], "relaxed_in": "r²SCAN", "starting_structure": "a guess, made by putting other elements into another crystal's structure, and relaxing or resizing it with learned potentials"}, "values": {"mean_charges_e": {"Mg": 1.51, "Zr": 1.5, "Ir": -3.01}, "mean_basin_volumes_Å3": {"Mg": 6.0, "Zr": 14.6, "Ir": 33.7}}, "ground_state": {"method": "r²SCAN", "program": "our DFT code", "energy_above_hull_meV_per_atom": 0, "magnetic_order": "none"}, "run_times": {"this_property": ["Our DFT code, r²SCAN single point with Bader charges (12 atoms, 420 k-points): 13 s on 16 vCPUs (AMD EPYC)."]}}